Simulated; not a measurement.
{"formula": "La6Al2GeS14", "space_group": "P3", "property": "orbital make-up of the electronic states", "method": {"name": "r²SCAN, with Löwdin's projections of the states", "program": "our DFT code", "known_error": "In our tests on 61 crystals, our DFT code and VASP agreed within 0.05 eV on a centre and 1 point on a share nine times in ten, but another choice of orbitals often changes a share by 10 to 60% of itself, and typically moves a centre by 0.1 eV, or by 0.3 for an early metal's d and 0.7 for a metal's p."}, "notes": ["Our DFT code projects the states on free atoms' orbitals, made orthogonal by Löwdin's method, and our own script averages over energy, so counts and shares are approximate.", "A shell's centre is the mean energy of the middle 80% of its filled states, over all its element's atoms, and its marks are the means around their 10% and 90% points. Its count includes its share of the bonds, so a formally empty shell has one too.", "Energies are from the valence-band top, and states are counted down to −12 eV, or −17 for La 5d, Al 3p, Ge 4s, Ge 4p and S 3p. A shell may have gaps between its marks, so its centre is a mean and needn't be a level. Weight in a distant band can pull a mark far out, and the centre too.", "The shares of the highest filled and the lowest empty state are means over any states that are degenerate with them. Those within 0.3 eV can differ, since a flatter band nearby can outweigh that state.", "The rest of the states lies in shells that aren't named, such as most elements' outer s, or in no orbital, as between the atoms. Most metals' empty p shells aren't projected on, so their neighbours' counts and shares take in part of that weight.", "The d shell of La is wide enough to take in part of the neighbours' states, so its weight in the filled states can be too high.", "The f shell of La is empty in the free atom, so its count is mixed in from other states, and its weight in the filled states depends much on the projection.", "r²SCAN puts the empty f levels of La too low, so their share of the lowest empty states can be too high.", "The remaining notes are on the crystal's structure and ground state.", "The gap in r²SCAN is typically 20 to 30% too narrow, by our tests."], "values": {"filled_shells": {"La 5d": {"electrons_per_atom": 1.7, "centre_eV": null, "lower_mark_eV": null, "upper_mark_eV": -1.1}, "La 4f": {"electrons_per_atom": 0.2, "centre_eV": -1.44, "lower_mark_eV": -4.5, "upper_mark_eV": -0.5}, "Al 3p": {"electrons_per_atom": 1.7, "centre_eV": null, "lower_mark_eV": null, "upper_mark_eV": -2.0}, "Ge 4s": {"electrons_per_atom": 1.2, "centre_eV": -10.09, "lower_mark_eV": -13.9, "upper_mark_eV": -6.8}, "Ge 4p": {"electrons_per_atom": 2.2, "centre_eV": null, "lower_mark_eV": null, "upper_mark_eV": -2.9}, "S 3p": {"electrons_per_atom": 4.7, "centre_eV": -2.0, "lower_mark_eV": -4.2, "upper_mark_eV": -0.6}}, "shares_within_0.3_eV_of_the_valence_band_top_percent": {"S 3p": 91, "La 4f": 3, "La 5d": 3, "the rest": 3}, "shares_within_0.3_eV_of_the_conduction_band_bottom_percent": {"La 5d": 41, "S 3p": 18, "La 4f": 18, "Ge 4s": 12, "Ge 4p": 1, "the rest": 10}, "shares_of_the_highest_filled_state_percent": {"S 3p": 95, "La 4f": 2, "La 5d": 1, "the rest": 2}, "shares_of_the_lowest_empty_state_percent": {"La 5d": 70, "La 4f": 13, "S 3p": 3, "Ge 4p": 1, "Al 3p": 1, "the rest": 12}}, "structure": {"cell": {"a": 10.289, "c": 5.936}, "sites": [["La", "3d", 0.102, 0.2993, 0], ["La", "3d", 0.4598, 0.4321, 0.5129], ["Al", "1a", 0, 0, 0.586], ["Al", "1b", "1/3", "2/3", 0.7409], ["Ge", "1c", "2/3", "1/3", 0.0893], ["S", "1a", 0, 0, 0.2146], ["S", "1c", "2/3", "1/3", 0.7216], ["S", "3d", 0.1026, 0.5805, 0.9676], ["S", "3d", 0.1825, 0.4351, 0.512], ["S", "3d", 0.231, 0.1462, 0.7311], ["S", "3d", 0.4407, 0.1857, 0.2361]], "relaxed_in": "r²SCAN", "starting_structure": "a guess, made by putting other elements into another crystal's structure, and relaxing or resizing it with learned potentials"}, "ground_state": {"method": "r²SCAN", "program": "our DFT code", "energy_above_hull_meV_per_atom": 1, "magnetic_order": "none"}, "notes_on_the_results": {"notes": ["Part of La 5d lies far down, among the s bands, which pull its lower mark down to −11.7 eV, and can pull its centre too, which comes out at −3.39 eV, so neither is given as a value.", "Part of Al 3p lies far down, among the s bands, which pull its lower mark down to −13.0 eV, and can pull its centre too, which comes out at −6.40 eV, so neither is given as a value.", "Part of Ge 4p lies far down, among the s bands, which pull its lower mark down to −12.4 eV, and can pull its centre too, which comes out at −6.50 eV, so neither is given as a value."]}, "run_times": {"this_property": ["Our DFT code, r²SCAN single point with density of states (23 atoms, 45 k-points, 490-point k-mesh for the density of states): 1.7 min on 16 vCPUs (AMD EPYC)."]}}